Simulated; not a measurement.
{"subject": "A substitution in water: the Si–O bond of Si(OH)₃–OH, attacked in water by water, with 3 further water molecules", "context": "The molecule can be a dissolved product of etching. The etchant is met in rinses and every aqueous bath. Clusters and etchants are crossed systematically, so this needn't be a workable etch, and one step's rate isn't a film's etch rate.", "cluster_smiles": "O[Si:1](O)(O)[OH:2]", "etchant_smiles": "[OH2:3]", "numbered_atoms": "1 is the centre, 2 leaves it, and 3 or an atom like it attacks. Protons on N, O, S and halogens are free to move, so the names are of the starting forms.", "total_charge": 0, "method": {"search": "A learned potential (OrbMol-v2), with a correction for the solvent that we fitted to DFT, searched at random for the complexes, intermediates and saddles, with protons passing directly or by way of the other molecules. It kept only paths on which the named etchant breaks the named bond, though a water may bind the centre too, and which leave the cluster's other bonds whole. So an attack by another of the molecules, on another bond or on a capping group may be faster. Most of that search ran on a quicker network that we taught to copy the potential, which then refined the lowest. All structures are closed shells, so no path by way of radicals, or of the solid's own electrons and holes, was searched.", "structures_and_vibrations": "B3LYP-D4 in PySCF, in a C-PCM continuum of water with SMD's radii (but at least 2 Å for metals), then converged the lowest candidates, followed each saddle downhill to both its ends by relaxations in short steps, and gave the vibrations, by differences of its forces. Its basis is def2-SVP on H to F, and def2-TZVP on heavier atoms without the main groups' f functions, with diffuse functions on N, chalcogens and halogens. Every structure, vibration and energy here is from DFT or beyond. ", "energies": "Final energies are single points by PySCF, in the def2-TZVPD basis with density fitting, in SMD's continuum of water at 25 °C, with SMD18's radii for Br and I and at least 2 Å for each metal. Elements past Kr have def2's scalar-relativistic core potentials, and there is no other relativity, no spin–orbit coupling and no counterpoise correction. The second continuum is C-PCM, with 1.2 times the van der Waals radii (1.32 Å for H, and at least 2.4 Å for metals) and no surface tensions. The values in a vacuum are on the same structures. There most ions with two or more negative charges don't bind their last electrons, which only the basis holds in. CCSD(T) is a composite estimate of its basis limit in a vacuum, with ωB97M-V's solvation energy added: Hartree–Fock in quadruple zeta, MP2's correlation extrapolated from triple and quadruple zeta (both by PySCF), and Psi4's DLPNO-CCSD(T) less its local MP2 in triple zeta, with its normal cut-offs, but for a tight one on pairs and looser ones on triples. The bases are jun-cc-pV(n+d)Z for H, B to F and Al to Cl, cc-pwCVnZ for the d block, and aug-cc-pwCVnZ less its highest diffuse shell for the heavier p block, with core potentials from Cu on. The d block's outer cores and the heavier p block's d shells are correlated, and other cores are frozen. On 14 small reactions of ours, the local approximation was 0.014 eV (0.6% of their mean size) from canonical CCSD(T) on average, and at most 0.04 eV (3%), and bound every complex a little too weakly.", "charges_and_bond_orders": "Charges, Wiberg's bond orders (both in intrinsic atomic orbitals) and frontier levels are ωB97M-V's in SMD. Atoms are numbered by their lines in that point's own structure, and angles are in degrees.", "free_energies": "A free energy adds to each method's energy the zero-point and thermal terms of a rigid rotor and harmonic oscillator, with Grimme's free-rotor entropy for soft modes, at 1 mol/L. Each state is the lowest arrangement that was found for it, with no symmetry number or entropy of conformers, so values are for one bond. Changes of conformer and of hydrogen bonds, the moves of protons away from an intermediate's centre or within the reactants' and products' complexes, and a metal's uptake of water are all taken to be fast.", "barriers_and_rates": "The barrier is the largest rise in free energy along the path, from the separate reactants, their complex, or any intermediate that is reached before that rise's top. B3LYP-D4, with estimated thermal terms, judges which minima off the path are so reached. But where such a minimum seemed deep enough to raise the barrier, and its way in lay within about 30 kJ/mol of that top, ωB97M-V at 25 °C settles it for all methods. Every method's barrier is along the path that is lowest by ωB97M-V, which needn't be its own lowest. Rates are Eyring's, with no tunnelling or recrossing. The continuum is that of pure water at 25 °C at every temperature, which is a rough stand-in for a hot or concentrated bath, and its own entropy is counted in the energy. Bringing molecules together costs a gas's entropy here, so a barrier from the separate reactants probably grows too fast with temperature, by roughly 15 kJ/mol in 100 K, and these rates give no reliable activation energy."}, "known_errors": "These calculations missed their check against measurements, in every method. On 31 measured rates of molecules in water, ωB97M-V's barriers are 13 kJ/mol (17%) off on average, which is over a hundredfold in rate. It orders 49 of 53 clearly different pairs of molecules' rates rightly, but its differences are about as far off as the measured ones are large. Against 19 etch rates of Si, Ge and their compounds, each taken as one site's barrier, it's 27 kJ/mol (30%) off, and orders only 16 of 21 clear pairs rightly, so it doesn't predict selectivities. Its 22 activation energies are 30 kJ/mol (51%) too low on average. No molecule tested an oxidation, fluoride's attack on Si, or any bond of Si or Ge but Si–O, and nothing tested HfO₂, ZrO₂, a low-k film or any III–V compound but AlN. For Si–O bonds, ωB97M-V's barriers are 13 kJ/mol (19%) too high on average for four methylsiloxanes with H₃O⁺ and OH⁻, but 30 (30%) too low against six etch rates of silica. In our own tests, three new searches in place of the one, with an earlier and less thorough way of following them up, moved 102 barriers by 4 kJ/mol (6%) on average, 13 of them by over 10, and by at most 26. Converging and vibrating the structures again in a triple-zeta basis on every atom moved 21 smaller cases' barriers by 1.2 kJ/mol (1.4%) on average, and by at most 4. The forces leave out the grid's response. Adding it, on a finer grid, moved 34 structures' free energies by 0.3 kJ/mol on average (0.4% of a typical barrier), and by at most 3.", "separate_reactants": {"about": "The zero of every level is the cluster alone at 1 mol/L, and the etchant together with its waters at 13.8 mol/L, which is pure water's 55.3 shared among such clusters, each in the continuum.", "cluster": {"centre": "Si2", "centre's_charge": 1.97, "centre's_neighbours": [{"atoms": "Si2–O5", "group": "OH, which leaves", "length_ang": 1.635, "bond_order": 0.75, "charge": -0.92, "hydrogen_bonds_accepted": 0}, {"atoms": "Si2–O1", "group": "OH", "length_ang": 1.635, "bond_order": 0.75, "charge": -0.92, "hydrogen_bonds_accepted": 0, "angle_from_the_leaving_atom": 114}, {"atoms": "Si2–O3", "group": "OH", "length_ang": 1.635, "bond_order": 0.75, "charge": -0.92, "hydrogen_bonds_accepted": 0, "angle_from_the_leaving_atom": 101}, {"atoms": "Si2–O4", "group": "OH", "length_ang": 1.635, "bond_order": 0.75, "charge": -0.92, "hydrogen_bonds_accepted": 0, "angle_from_the_leaving_atom": 114}], "highest_filled_eV": -11.397, "lowest_empty_eV": 0.559}, "etchant_with_its_waters": {"molecules": "4 H₂O", "highest_filled_eV": -11.552}}, "mechanism": "associative: the centre takes a new group, and the bond breaks afterwards", "lowest_path_found": [{"point": "the reactants' complex", "molecules": "SiH₄O₄ + 4 H₂O", "free_energy_at_25_C_kJ_per_mol": {"ωB97M-V": 11.6, "PBE0-D3(BJ)": 5.6, "r²SCAN-D4": 5.4, "LC-ωPBE-D3(BJ)": 11.9, "CCSD(T)": 13.6, "ωB97M-V in C-PCM": 9.4}, "energy_without_thermal_terms_by_ωB97M-V_kJ_per_mol": -37.4, "centre": "Si2", "centre's_charge": 1.95, "centre's_neighbours": [{"atoms": "Si2–O5", "group": "OH, which leaves", "length_ang": 1.657, "bond_order": 0.69, "charge": -0.89, "hydrogen_bonds_accepted": 1}, {"atoms": "Si2–O1", "group": "OH", "length_ang": 1.639, "bond_order": 0.74, "charge": -0.92, "hydrogen_bonds_accepted": 0, "angle_from_the_leaving_atom": 111}, {"atoms": "Si2–O3", "group": "OH", "length_ang": 1.623, "bond_order": 0.78, "charge": -0.95, "hydrogen_bonds_accepted": 0, "angle_from_the_leaving_atom": 105}, {"atoms": "Si2–O4", "group": "OH", "length_ang": 1.623, "bond_order": 0.78, "charge": -0.95, "hydrogen_bonds_accepted": 0, "angle_from_the_leaving_atom": 112}]}, {"point": "saddle 1", "what": "Between the two ends of its descents, Si2–O6 forms.", "unstable_mode_per_cm": "152i", "that_mode_mostly_changes": ["Si2–O6"], "free_energy_at_25_C_kJ_per_mol": {"ωB97M-V": 54.7, "PBE0-D3(BJ)": 60.2, "r²SCAN-D4": 54.2, "LC-ωPBE-D3(BJ)": 61.1, "CCSD(T)": 58.9, "ωB97M-V in C-PCM": 55.2}, "energy_without_thermal_terms_by_ωB97M-V_kJ_per_mol": -0.1, "note": "By ωB97M-V, with the thermal terms, it lies under a neighbouring minimum, and so is no barrier from that side.", "centre": "Si2", "centre's_charge": 1.91, "centre's_neighbours": [{"atoms": "Si2–O5", "group": "OH, which leaves", "length_ang": 1.682, "bond_order": 0.68, "charge": -0.94, "hydrogen_bonds_accepted": 0}, {"atoms": "Si2–O1", "group": "OH", "length_ang": 1.651, "bond_order": 0.74, "charge": -0.92, "hydrogen_bonds_accepted": 0, "angle_from_the_leaving_atom": 99}, {"atoms": "Si2–O3", "group": "OH", "length_ang": 1.657, "bond_order": 0.72, "charge": -0.92, "hydrogen_bonds_accepted": 0, "angle_from_the_leaving_atom": 103}, {"atoms": "Si2–O4", "group": "OH", "length_ang": 1.665, "bond_order": 0.69, "charge": -0.88, "hydrogen_bonds_accepted": 1, "angle_from_the_leaving_atom": 97}, {"atoms": "Si2–O6", "group": "OH₂", "length_ang": 2.264, "bond_order": 0.22, "charge": -0.75, "hydrogen_bonds_accepted": 0, "angle_from_the_leaving_atom": 178}]}, {"point": "intermediate 1", "what": "an adduct", "molecules": "SiH₆O₅ + 3 H₂O", "free_energy_at_25_C_kJ_per_mol": {"ωB97M-V": 56.6, "PBE0-D3(BJ)": 60.0, "r²SCAN-D4": 53.6, "LC-ωPBE-D3(BJ)": 60.6, "CCSD(T)": 60.1, "ωB97M-V in C-PCM": 59.4}, "energy_without_thermal_terms_by_ωB97M-V_kJ_per_mol": -3.8, "centre": "Si2", "centre's_charge": 1.89, "centre's_neighbours": [{"atoms": "Si2–O5", "group": "OH, which leaves", "length_ang": 1.714, "bond_order": 0.63, "charge": -0.95, "hydrogen_bonds_accepted": 0}, {"atoms": "Si2–O1", "group": "OH", "length_ang": 1.668, "bond_order": 0.71, "charge": -0.92, "hydrogen_bonds_accepted": 0, "angle_from_the_leaving_atom": 95}, {"atoms": "Si2–O3", "group": "OH", "length_ang": 1.672, "bond_order": 0.7, "charge": -0.93, "hydrogen_bonds_accepted": 0, "angle_from_the_leaving_atom": 98}, {"atoms": "Si2–O4", "group": "OH", "length_ang": 1.681, "bond_order": 0.67, "charge": -0.89, "hydrogen_bonds_accepted": 1, "angle_from_the_leaving_atom": 93}, {"atoms": "Si2–O6", "group": "OH₂", "length_ang": 1.979, "bond_order": 0.35, "charge": -0.72, "hydrogen_bonds_accepted": 0, "angle_from_the_leaving_atom": 178}]}, {"point": "saddle 2", "what": "Between the two ends of its descents, H14 moves from O6 to O8 and H18 moves from O8 to O7.", "unstable_mode_per_cm": "673i", "that_mode_mostly_changes": ["O7–H18", "O8–H18"], "free_energy_at_25_C_kJ_per_mol": {"ωB97M-V": 90.8, "PBE0-D3(BJ)": 83.6, "r²SCAN-D4": 73.9, "LC-ωPBE-D3(BJ)": 88.3, "CCSD(T)": 101.0, "ωB97M-V in C-PCM": 97.8}, "energy_without_thermal_terms_by_ωB97M-V_kJ_per_mol": 33.1, "note": "By ωB97M-V, with the thermal terms, it lies under a neighbouring minimum, and so is no barrier from that side.", "centre": "Si2", "centre's_charge": 1.87, "centre's_neighbours": [{"atoms": "Si2–O5", "group": "OH, which leaves", "length_ang": 1.709, "bond_order": 0.63, "charge": -0.89, "hydrogen_bonds_accepted": 1}, {"atoms": "Si2–O1", "group": "OH", "length_ang": 1.688, "bond_order": 0.7, "charge": -0.93, "hydrogen_bonds_accepted": 0, "angle_from_the_leaving_atom": 119}, {"atoms": "Si2–O3", "group": "OH", "length_ang": 1.703, "bond_order": 0.65, "charge": -0.89, "hydrogen_bonds_accepted": 1, "angle_from_the_leaving_atom": 119}, {"atoms": "Si2–O4", "group": "OH", "length_ang": 1.751, "bond_order": 0.59, "charge": -0.97, "hydrogen_bonds_accepted": 0, "angle_from_the_leaving_atom": 89}, {"atoms": "Si2–O6", "group": "OH", "length_ang": 1.8, "bond_order": 0.51, "charge": -0.87, "hydrogen_bonds_accepted": 1, "angle_from_the_leaving_atom": 89}], "other_changing_bonds": [{"atoms": "O6–H14", "length_ang": 1.486, "bond_order": 0.22}, {"atoms": "O7–H18", "length_ang": 1.227, "bond_order": 0.41}, {"atoms": "O8–H14", "length_ang": 1.047, "bond_order": 0.62}, {"atoms": "O8–H18", "length_ang": 1.197, "bond_order": 0.43}]}, {"point": "intermediate 2", "what": "an adduct", "molecules": "SiH₅O₅⁻ + H₃O⁺ + 2 H₂O", "free_energy_at_25_C_kJ_per_mol": {"ωB97M-V": 93.1, "PBE0-D3(BJ)": 88.0, "r²SCAN-D4": 80.0, "LC-ωPBE-D3(BJ)": 92.5, "CCSD(T)": 100.9, "ωB97M-V in C-PCM": 98.7}, "energy_without_thermal_terms_by_ωB97M-V_kJ_per_mol": 27.8, "centre": "Si2", "centre's_charge": 1.87, "centre's_neighbours": [{"atoms": "Si2–O5", "group": "OH, which leaves", "length_ang": 1.72, "bond_order": 0.61, "charge": -0.86, "hydrogen_bonds_accepted": 1}, {"atoms": "Si2–O1", "group": "OH", "length_ang": 1.755, "bond_order": 0.59, "charge": -0.97, "hydrogen_bonds_accepted": 0, "angle_from_the_leaving_atom": 92}, {"atoms": "Si2–O3", "group": "OH", "length_ang": 1.705, "bond_order": 0.64, "charge": -0.89, "hydrogen_bonds_accepted": 1, "angle_from_the_leaving_atom": 117}, {"atoms": "Si2–O4", "group": "OH", "length_ang": 1.691, "bond_order": 0.7, "charge": -0.93, "hydrogen_bonds_accepted": 0, "angle_from_the_leaving_atom": 120}, {"atoms": "Si2–O7", "group": "OH", "length_ang": 1.777, "bond_order": 0.54, "charge": -0.9, "hydrogen_bonds_accepted": 1, "angle_from_the_leaving_atom": 87}]}, {"point": "saddle 3", "what": "Between the two ends of its descents, H18 moves from O8 to O5 and H21 moves from O9 to O8.", "unstable_mode_per_cm": "671i", "that_mode_mostly_changes": ["O9–H21", "O8–H21"], "free_energy_at_25_C_kJ_per_mol": {"ωB97M-V": 90.9, "PBE0-D3(BJ)": 83.4, "r²SCAN-D4": 73.8, "LC-ωPBE-D3(BJ)": 88.1, "CCSD(T)": 101.2, "ωB97M-V in C-PCM": 97.9}, "energy_without_thermal_terms_by_ωB97M-V_kJ_per_mol": 32.8, "note": "By ωB97M-V, with the thermal terms, it lies under a neighbouring minimum, and so is no barrier from that side.", "centre": "Si2", "centre's_charge": 1.87, "centre's_neighbours": [{"atoms": "Si2–O5", "group": "OH, which leaves", "length_ang": 1.799, "bond_order": 0.51, "charge": -0.87, "hydrogen_bonds_accepted": 1}, {"atoms": "Si2–O1", "group": "OH", "length_ang": 1.752, "bond_order": 0.59, "charge": -0.97, "hydrogen_bonds_accepted": 0, "angle_from_the_leaving_atom": 177}, {"atoms": "Si2–O3", "group": "OH", "length_ang": 1.703, "bond_order": 0.65, "charge": -0.89, "hydrogen_bonds_accepted": 1, "angle_from_the_leaving_atom": 88}, {"atoms": "Si2–O4", "group": "OH", "length_ang": 1.688, "bond_order": 0.7, "charge": -0.93, "hydrogen_bonds_accepted": 0, "angle_from_the_leaving_atom": 88}, {"atoms": "Si2–O7", "group": "OH", "length_ang": 1.709, "bond_order": 0.63, "charge": -0.89, "hydrogen_bonds_accepted": 1, "angle_from_the_leaving_atom": 89}], "other_changing_bonds": [{"atoms": "O5–H18", "length_ang": 1.482, "bond_order": 0.22}, {"atoms": "O8–H18", "length_ang": 1.047, "bond_order": 0.62}, {"atoms": "O8–H21", "length_ang": 1.199, "bond_order": 0.43}, {"atoms": "O9–H21", "length_ang": 1.225, "bond_order": 0.41}]}, {"point": "intermediate 3", "what": "an adduct", "molecules": "SiH₆O₅ + 3 H₂O", "free_energy_at_25_C_kJ_per_mol": {"ωB97M-V": 57.9, "PBE0-D3(BJ)": 61.1, "r²SCAN-D4": 54.5, "LC-ωPBE-D3(BJ)": 61.6, "CCSD(T)": 60.4, "ωB97M-V in C-PCM": 60.9}, "energy_without_thermal_terms_by_ωB97M-V_kJ_per_mol": -3.2, "centre": "Si2", "centre's_charge": 1.88, "centre's_neighbours": [{"atoms": "Si2–O5", "group": "OH₂, which leaves", "length_ang": 1.924, "bond_order": 0.37, "charge": -0.71, "hydrogen_bonds_accepted": 0}, {"atoms": "Si2–O1", "group": "OH", "length_ang": 1.689, "bond_order": 0.66, "charge": -0.89, "hydrogen_bonds_accepted": 1, "angle_from_the_leaving_atom": 86}, {"atoms": "Si2–O3", "group": "OH", "length_ang": 1.67, "bond_order": 0.7, "charge": -0.93, "hydrogen_bonds_accepted": 0, "angle_from_the_leaving_atom": 84}, {"atoms": "Si2–O4", "group": "OH", "length_ang": 1.674, "bond_order": 0.7, "charge": -0.93, "hydrogen_bonds_accepted": 0, "angle_from_the_leaving_atom": 83}, {"atoms": "Si2–O7", "group": "OH", "length_ang": 1.727, "bond_order": 0.63, "charge": -0.95, "hydrogen_bonds_accepted": 0, "angle_from_the_leaving_atom": 176}]}, {"point": "saddle 4", "what": "Between the two ends of its descents, Si2–O5 breaks.", "unstable_mode_per_cm": "103i", "that_mode_mostly_changes": ["Si2–O5"], "free_energy_at_25_C_kJ_per_mol": {"ωB97M-V": 58.8, "PBE0-D3(BJ)": 61.4, "r²SCAN-D4": 56.6, "LC-ωPBE-D3(BJ)": 62.8, "CCSD(T)": 63.8, "ωB97M-V in C-PCM": 60.9}, "energy_without_thermal_terms_by_ωB97M-V_kJ_per_mol": 1.0, "centre": "Si2", "centre's_charge": 1.9, "centre's_neighbours": [{"atoms": "Si2–O5", "group": "OH₂, which leaves", "length_ang": 2.173, "bond_order": 0.25, "charge": -0.73, "hydrogen_bonds_accepted": 0}, {"atoms": "Si2–O1", "group": "OH", "length_ang": 1.687, "bond_order": 0.67, "charge": -0.94, "hydrogen_bonds_accepted": 0, "angle_from_the_leaving_atom": 176}, {"atoms": "Si2–O3", "group": "OH", "length_ang": 1.671, "bond_order": 0.69, "charge": -0.89, "hydrogen_bonds_accepted": 1, "angle_from_the_leaving_atom": 82}, {"atoms": "Si2–O4", "group": "OH", "length_ang": 1.662, "bond_order": 0.7, "charge": -0.89, "hydrogen_bonds_accepted": 1, "angle_from_the_leaving_atom": 82}, {"atoms": "Si2–O7", "group": "OH", "length_ang": 1.653, "bond_order": 0.73, "charge": -0.92, "hydrogen_bonds_accepted": 0, "angle_from_the_leaving_atom": 79}]}, {"point": "the products' complex", "molecules": "SiH₄O₄ + 4 H₂O", "free_energy_at_25_C_kJ_per_mol": {"ωB97M-V": 9.7, "PBE0-D3(BJ)": 5.9, "r²SCAN-D4": 4.7, "LC-ωPBE-D3(BJ)": 12.8, "CCSD(T)": 11.4, "ωB97M-V in C-PCM": 9.2}, "energy_without_thermal_terms_by_ωB97M-V_kJ_per_mol": -42.8, "centre": "Si2", "centre's_charge": 1.94, "centre's_neighbours": [{"atoms": "Si2–O5", "group": "OH₂, which leaves", "length_ang": 3.68, "bond_order": 0, "charge": -0.75, "hydrogen_bonds_accepted": 2}, {"atoms": "Si2–O1", "group": "OH", "length_ang": 1.637, "bond_order": 0.75, "charge": -0.95, "hydrogen_bonds_accepted": 0}, {"atoms": "Si2–O3", "group": "OH", "length_ang": 1.635, "bond_order": 0.75, "charge": -0.94, "hydrogen_bonds_accepted": 0}, {"atoms": "Si2–O4", "group": "OH", "length_ang": 1.636, "bond_order": 0.75, "charge": -0.92, "hydrogen_bonds_accepted": 0}, {"atoms": "Si2–O6", "group": "OH", "length_ang": 1.64, "bond_order": 0.75, "charge": -0.95, "hydrogen_bonds_accepted": 0}]}], "barrier": {"at_25_C_kJ_per_mol": {"ωB97M-V": 93.1, "PBE0-D3(BJ)": 88.0, "r²SCAN-D4": 80.0, "LC-ωPBE-D3(BJ)": 92.5, "CCSD(T)": 101.2, "ωB97M-V in C-PCM": 98.7}, "range_over_the_methods_kJ_per_mol": 21.2, "that_range_as_percent_of_ωB97M-V's_barrier": 23, "by_ωB97M-V_it_runs": "from the separate reactants to intermediate 2", "its_parts_by_ωB97M-V_kJ_per_mol": {"energy_in_a_vacuum": 8.6, "the_continuum": 19.2, "zero_point_energy": 16.4, "thermal_enthalpy": -5.9, "minus_T_times_entropy": 54.9}, "the_same_rise_by_the_structures'_B3LYP-D4_kJ_per_mol": 92.9}, "rates": [{"celsius": 25, "barrier_by_ωB97M-V_kJ_per_mol": 93.1, "log10_of_the_rate_per_second_in_pure_water": {"ωB97M-V": -3.5, "PBE0-D3(BJ)": -2.6, "r²SCAN-D4": -1.2, "LC-ωPBE-D3(BJ)": -3.4, "CCSD(T)": -4.9, "ωB97M-V in C-PCM": -4.5}}, {"celsius": 80, "barrier_by_ωB97M-V_kJ_per_mol": 103.5, "log10_of_the_rate_per_second_in_pure_water": {"ωB97M-V": -2.4, "PBE0-D3(BJ)": -1.7, "r²SCAN-D4": -0.5, "LC-ωPBE-D3(BJ)": -2.3, "CCSD(T)": -3.7, "ωB97M-V in C-PCM": -3.3}}, {"celsius": 160, "barrier_by_ωB97M-V_kJ_per_mol": 118.8, "log10_of_the_rate_per_second_in_pure_water": {"ωB97M-V": -1.4, "PBE0-D3(BJ)": -0.8, "r²SCAN-D4": 0.2, "LC-ωPBE-D3(BJ)": -1.3, "CCSD(T)": -2.5, "ωB97M-V in C-PCM": -2.1}}], "another_path": {"mechanism": "associative: the centre takes a new group, and the bond breaks afterwards", "points": ["the reactants' complex", {"point": "saddle 5", "what": "Between the two ends of its descents, Si2–O7 forms, H16 moves from O7 to O9 and H21 moves from O9 to O8.", "unstable_mode_per_cm": "653i", "that_mode_mostly_changes": ["O8–H21", "O9–H21"], "free_energy_at_25_C_kJ_per_mol": {"ωB97M-V": 92.1, "PBE0-D3(BJ)": 84.4, "r²SCAN-D4": 74.9, "LC-ωPBE-D3(BJ)": 89.6, "CCSD(T)": 101.6, "ωB97M-V in C-PCM": 97.8}, "energy_without_thermal_terms_by_ωB97M-V_kJ_per_mol": 34.8, "note": "By ωB97M-V, with the thermal terms, it lies under a neighbouring minimum, and so is no barrier from that side.", "centre": "Si2", "centre's_charge": 1.87, "centre's_neighbours": [{"atoms": "Si2–O5", "group": "OH, which leaves", "length_ang": 1.706, "bond_order": 0.64, "charge": -0.89, "hydrogen_bonds_accepted": 1}, {"atoms": "Si2–O1", "group": "OH", "length_ang": 1.754, "bond_order": 0.59, "charge": -0.97, "hydrogen_bonds_accepted": 0, "angle_from_the_leaving_atom": 93}, {"atoms": "Si2–O3", "group": "OH", "length_ang": 1.702, "bond_order": 0.65, "charge": -0.89, "hydrogen_bonds_accepted": 1, "angle_from_the_leaving_atom": 118}, {"atoms": "Si2–O4", "group": "OH", "length_ang": 1.69, "bond_order": 0.69, "charge": -0.93, "hydrogen_bonds_accepted": 0, "angle_from_the_leaving_atom": 120}, {"atoms": "Si2–O7", "group": "OH", "length_ang": 1.801, "bond_order": 0.51, "charge": -0.87, "hydrogen_bonds_accepted": 1, "angle_from_the_leaving_atom": 87}], "other_changing_bonds": [{"atoms": "O7–H16", "length_ang": 1.465, "bond_order": 0.22}, {"atoms": "O8–H21", "length_ang": 1.234, "bond_order": 0.4}, {"atoms": "O9–H16", "length_ang": 1.05, "bond_order": 0.61}, {"atoms": "O9–H21", "length_ang": 1.188, "bond_order": 0.44}]}, "intermediate 2", "saddle 3", "intermediate 3", "saddle 4", "the products' complex"], "barrier_at_25_C_kJ_per_mol": {"ωB97M-V": 93.1, "PBE0-D3(BJ)": 88.0, "r²SCAN-D4": 80.0, "LC-ωPBE-D3(BJ)": 92.5, "CCSD(T)": 101.6, "ωB97M-V in C-PCM": 98.7}}, "other_saddles_or_held_points": {"about": "These are the structures' own B3LYP-D4 energies, with no thermal terms, above the reactants' complex. None is on the paths above.", "list": [{"between": ["the products' complex", "intermediate 2"], "is_a_saddle": true, "energy_kJ_per_mol": 83.6, "changing_bonds_ang": ["O–H 1.49", "O–H 1.04", "O–H 1.20", "O–H 1.23"]}, {"between": ["intermediate 3", "intermediate 1"], "is_a_saddle": true, "energy_kJ_per_mol": 89.3, "changing_bonds_ang": ["O–H 1.20", "O–H 1.57", "O–H 1.22", "O–H 1.02"]}]}, "starts_in_the_search": 10032, "series": ["Si–OH, with OH or OSiH₃ on the centre, in which what changes is the number of OSiH₃ groups on the centre", "Si–OH, with OH or F on the centre, in which what changes is the number of F groups on the centre", "Si(OH)₃ bound to a precursor's leftover group, in which what changes is the group that leaves", "Si–OH, with OH or CH₃ on the centre, in which what changes is the number of CH₃ groups on the centre", "Si(OH)₃–OH with each etchant"], "structures_ang": {"the separate cluster": ["O -0.570 -1.533 0.011", "Si 0.000 -0.001 0.001", "O -1.111 1.107 -0.460", "O 1.263 -0.134 -1.029", "O 0.416 0.558 1.480", "H -1.345 -1.737 0.555", "H -1.536 1.007 -1.324", "H 1.793 0.654 -1.218", "H 1.091 0.079 1.984"], "the reactants' complex": ["O 0.197 1.931 3.039", "Si 0.091 1.064 1.653", "O -1.216 0.102 1.699", "O 0.072 2.190 0.484", "O 1.386 0.042 1.493", "O -2.463 -0.567 -0.555", "O 0.552 1.440 -2.028", "O 1.252 -2.266 -0.020", "O -0.227 -1.177 -1.998", "H 0.143 1.463 3.885", "H -1.691 -0.137 0.854", "H 0.265 1.915 -0.457", "H 2.275 0.429 1.473", "H -2.900 0.200 -0.957", "H -1.723 -0.796 -1.171", "H 0.321 0.480 -2.093", "H 1.495 1.491 -2.250", "H 1.315 -1.484 0.576", "H 0.764 -2.931 0.490", "H 0.325 -1.659 -1.325", "H -0.234 -1.730 -2.794"], "saddle 1": ["O 2.247 -1.422 -0.877", "Si 1.307 -1.133 0.449", "O 1.810 0.057 1.486", "O -0.341 -1.334 0.324", "O 1.622 -2.543 1.309", "O 0.829 0.735 -0.738", "O -1.305 0.438 -2.480", "O -0.638 2.533 0.767", "O -2.361 0.489 0.094", "H 2.322 -0.688 -1.504", "H -1.389 1.902 0.669", "H -0.651 -2.185 0.673", "H 2.545 -2.832 1.342", "H 0.435 1.428 -0.155", "H 0.149 0.602 -1.443", "H -1.904 0.515 -1.705", "H -1.474 1.231 -3.011", "H -0.428 2.530 1.713", "H 2.110 -0.281 2.344", "H -1.693 -0.220 0.264", "H -3.194 0.177 0.477"], "intermediate 1": ["O 2.094 -1.438 -0.977", "Si 1.264 -0.992 0.400", "O 1.968 0.094 1.458", "O -0.397 -1.228 0.501", "O 1.612 -2.437 1.253", "O 0.799 0.663 -0.581", "O -1.118 0.410 -2.437", "O -0.661 2.441 0.794", "O -2.435 0.490 -0.002", "H 2.192 -0.757 -1.657", "H -1.456 1.876 0.656", "H -0.631 -2.064 0.932", "H 2.525 -2.747 1.180", "H 0.374 1.363 -0.010", "H 0.165 0.546 -1.345", "H -1.812 0.492 -1.744", "H -1.217 1.199 -2.993", "H -0.518 2.449 1.753", "H 2.326 -0.334 2.249", "H -1.777 -0.206 0.252", "H -3.296 0.182 0.318"], "saddle 2": ["O 2.160 -1.485 1.470", "Si 1.101 -0.759 0.375", "O 1.398 0.789 -0.268", "O 1.831 -1.505 -1.031", "O -0.371 -1.542 0.001", "O 0.294 0.046 1.768", "O -2.208 0.293 -0.711", "O -1.770 1.446 1.364", "O -0.391 1.497 -2.247", "H 2.768 -2.105 1.042", "H 1.215 1.504 0.361", "H 2.688 -1.130 -1.277", "H -0.270 -2.148 -0.749", "H -0.919 0.891 1.616", "H 0.155 -0.546 2.520", "H -1.652 0.781 -1.389", "H -1.649 -0.508 -0.500", "H -2.082 0.928 0.332", "H -2.447 1.263 2.036", "H -0.195 1.042 -3.080", "H 0.344 1.247 -1.633"], "intermediate 2": ["O 1.183 1.827 1.907", "Si 0.336 1.347 0.447", "O -0.986 0.835 1.394", "O 0.495 2.915 -0.167", "O 1.520 0.157 0.072", "O -1.373 -1.865 1.314", "O -0.528 0.798 -1.006", "O 0.614 -2.209 -0.280", "O -0.435 -1.403 -2.456", "H 1.823 2.538 1.766", "H -0.877 1.076 2.326", "H 0.166 2.996 -1.073", "H 2.251 0.177 0.708", "H -2.229 -2.071 0.907", "H -1.331 -0.872 1.357", "H -0.464 -0.506 -2.004", "H -1.439 1.124 -1.044", "H 1.069 -1.297 -0.109", "H -0.195 -2.193 0.356", "H 0.184 -1.311 -3.197", "H 0.216 -2.063 -1.219"], "saddle 3": ["O -2.347 0.479 0.921", "Si -1.098 0.818 -0.260", "O -1.096 -0.811 -0.757", "O -2.004 1.985 -1.075", "O 0.238 1.107 -1.429", "O 0.239 -2.485 0.979", "O -0.062 1.304 1.009", "O 2.458 -0.044 -1.090", "O 1.953 -0.455 1.233", "H -3.096 -0.021 0.570", "H -0.295 -2.693 1.761", "H -2.853 2.161 -0.644", "H 0.397 2.045 -1.605", "H 1.403 -1.294 1.249", "H -0.353 -1.955 0.390", "H -0.562 -0.966 -1.550", "H -0.524 1.308 1.862", "H 1.552 0.432 -1.310", "H 2.489 -0.861 -1.614", "H 1.262 0.266 1.295", "H 2.297 -0.319 0.066"], "intermediate 3": ["O -0.708 -0.652 0.864", "Si -0.034 0.804 1.393", "O -0.787 2.234 0.974", "O 1.569 0.749 1.873", "O 0.730 0.942 -0.368", "O -0.937 0.740 -2.445", "O -0.743 0.789 2.968", "O 2.119 -1.190 -1.172", "O -0.536 -1.843 -1.565", "H -1.302 -1.059 1.511", "H -1.844 1.052 -2.297", "H 1.684 0.711 2.833", "H 1.347 0.198 -0.624", "H -1.021 -2.679 -1.630", "H -0.976 -0.236 -2.321", "H -1.375 2.564 1.669", "H -0.497 0.049 3.541", "H 0.065 0.990 -1.114", "H 1.287 -1.623 -1.470", "H -0.674 -1.509 -0.642", "H 2.631 -1.032 -1.980"], "saddle 4": ["O 2.085 1.721 -0.569", "Si 1.352 0.204 -0.642", "O 1.192 -0.146 0.984", "O -0.048 0.661 -1.414", "O 0.481 -1.774 -0.860", "O -1.463 0.089 1.925", "O 2.556 -0.566 -1.473", "O -1.875 -2.094 0.354", "O -1.957 2.105 0.050", "H 1.537 2.457 -0.262", "H -0.507 0.002 1.722", "H -0.629 -0.045 -1.735", "H 1.097 -2.479 -0.607", "H -1.740 0.851 1.365", "H -1.845 -1.332 0.989", "H 1.673 0.479 1.549", "H 3.306 0.008 -1.687", "H -0.372 -1.956 -0.367", "H -1.959 -2.886 0.906", "H -1.259 1.718 -0.523", "H -1.624 2.982 0.295"], "the products' complex": ["O 1.369 1.056 -1.338", "Si 1.833 -0.450 -0.895", "O 1.949 -0.620 0.727", "O 3.358 -0.692 -1.436", "O -1.213 1.602 -0.669", "O 0.841 -1.584 -1.542", "O -1.694 -1.081 -0.634", "O -0.993 1.704 2.030", "O -0.518 -1.014 1.847", "H 0.433 1.324 -1.153", "H 1.111 -0.813 1.216", "H 3.565 -0.464 -2.353", "H -1.175 1.771 0.310", "H -0.118 -1.513 -1.315", "H -1.070 -1.203 1.052", "H -1.715 2.334 -1.057", "H -2.536 -1.434 -0.957", "H -0.178 2.147 2.311", "H -0.804 0.740 2.116", "H -1.732 -0.100 -0.750", "H -0.713 -1.711 2.491"], "saddle 5": ["O 1.122 1.810 1.848", "Si 0.331 1.354 0.350", "O -1.037 0.856 1.231", "O 0.504 2.928 -0.240", "O 1.510 0.180 -0.027", "O -1.549 -1.843 1.231", "O -0.514 0.846 -1.158", "O 0.556 -2.299 -0.325", "O -0.444 -1.380 -2.313", "H 1.798 2.492 1.736", "H -0.964 1.098 2.167", "H 0.211 3.024 -1.157", "H 2.232 0.199 0.618", "H -1.419 -0.861 1.267", "H -1.504 -2.140 2.153", "H -0.476 -0.413 -1.905", "H -1.420 1.181 -1.210", "H 1.046 -1.450 -0.123", "H -0.217 -2.273 0.315", "H 0.177 -1.362 -3.060", "H 0.056 -1.948 -1.397"]}, "run_times": ["search by a learned potential (OrbMol-v2) plus a model of solvation, 2 runs (12 to 21 atoms): 287 to 1,627 s each on 16 vCPUs (AMD EPYC).", "convergence of saddles, with the descents to their ends, by B3LYP-D4 in C-PCM water, in PySCF, 7 runs (21 atoms): 293 to 701 s each on 8 vCPUs (AMD EPYC).", "relaxation of the lowest candidates by B3LYP-D4 in C-PCM water, in PySCF, 5 runs (21 atoms): 187 to 290 s each on 8 vCPUs (AMD EPYC).", "vibrations by B3LYP-D4 in C-PCM water, in PySCF, 10 runs (21 atoms): 260 to 432 s each on 16 vCPUs (AMD EPYC, Intel Xeon).", "search by a learned potential (OrbMol-v2) plus a model of solvation, 2 runs (3 to 9 atoms): 10 to 208 s each on 4 vCPUs (AMD EPYC).", "relaxation of the lowest candidates by B3LYP-D4 in C-PCM water, in PySCF, 3 runs (3 to 12 atoms): 17 to 133 s each on 4 vCPUs (AMD EPYC).", "vibrations by B3LYP-D4 in C-PCM water, in PySCF, 3 runs (3 to 12 atoms): 7 to 235 s each on 4 vCPUs (AMD EPYC, Intel Xeon).", "def2-TZVPD single points in PySCF, in four functionals in SMD water, and in ωB97M-V also in C-PCM and a vacuum, 13 runs (3 to 21 atoms): 18 to 504 s each on 4 vCPUs (AMD EPYC, Intel Xeon)."]}